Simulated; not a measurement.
{"series": "Pairs of an interstitial H with a defect on a site of Al in θ-Al2O3, at the charge 0", "what_changes": "the partner", "about": "These values are gathered from the members' own records, and the series may have further members that aren't given here. A pair of members is compared in the methods that have both. The methods disagree on it if two put it in opposite orders, each by more than any stated margin, and it's otherwise too close to tell if one is within that margin. Signs are counted likewise. A percentage is null where the mean size is within the margin. Agreement between methods doesn't show that they're right.", "quantities": [{"quantity": "the relaxation volume, in Å³", "methods_and_checks": ["Plane-wave PAW DFT, from supercells' stresses, with each method on its own lattice. Against measurements, and as a share of their mean size, HSE06 missed the volumes of 12 dopants in Si, Ge, GaAs and diamond by 20% on average, the pressure shifts of 16 levels in Si, Ge, GaAs and InP by 19%, and the traceless dipoles of 6 defects in Si and diamond by 26%, with every clear sign right. Most of those levels' shifts are largely the band's own. No other host was checked, and so no oxide or nitride."], "members": [{"member": "Hf on a site of Al", "HSE06": 14.0, "DD-r²SCAN": 14.0, "r²SCAN": 13.8}, {"member": "Mg on a site of Al", "HSE06": 6.8, "DD-r²SCAN": 6.5, "r²SCAN": 6.6, "HSEsol": 6.5}, {"member": "Si on a site of Al", "HSE06": 1.3, "DD-r²SCAN": 1.2, "r²SCAN": 1.3}, {"member": "a vacancy of Al", "HSE06": -0.5, "DD-r²SCAN": -0.7, "r²SCAN": -1.4}], "agreement": {"margin": 0.7, "all methods": {"on_each_member's_sign": {"agree": 3, "disagree": 0, "too_close_to_tell": 1}, "on_each_pair's_order": {"agree": 6, "disagree": 0}}, "DD-r²SCAN against HSE06": {"on_each_member's_sign": {"agree": 3, "disagree": 0, "too_close_to_tell": 1}, "on_each_pair's_order": {"agree": 6, "disagree": 0}, "mean_difference": -0.15, "mean_absolute_difference_as_percent_of_the_mean_size": 2.7, "mean_absolute_difference_in_changes_between_members_as_percent_of_their_mean_size": 2.0}, "r²SCAN against HSE06": {"on_each_member's_sign": {"agree": 3, "disagree": 0, "too_close_to_tell": 1}, "on_each_pair's_order": {"agree": 6, "disagree": 0}, "mean_difference": -0.325, "mean_absolute_difference_as_percent_of_the_mean_size": 5.8, "mean_absolute_difference_in_changes_between_members_as_percent_of_their_mean_size": 5.5}}}]}